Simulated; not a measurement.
{"formula": "Ag3TaF8", "space_group": "C2/c", "property": "effective masses", "method": {"name": "r²SCAN without spin–orbit coupling or phonons, as the bare bands' conductivity masses, averaged over each edge's carriers at 300 K", "program": "The DFT code and BoltzTraP2 26.3.1", "known_error": "We have no test on bands as narrow as its holes', whose masses depend strongly on the functional, and whose real carriers often hop as small polarons, while in our tests the electrons' masses of 12 semiconductors were 8% off HSE06's."}, "notes": ["A carrier's mass is the harmonic mean over directions.", "The distance to the next band is the least at one k-point, among the states within 0.1 eV of the edge.", "Spin–orbit coupling on its heavy atoms can change the masses markedly.", "The remaining notes are on the crystal's structure and ground state.", "r²SCAN puts Cu's and Ag's filled d levels too high, so such a compound's gap is typically 1 to 2 eV too narrow, and can close."], "structure": {"cell": {"a": 11.876, "b": 5.303, "c": 11.787, "beta": 117.79}, "sites": [["Ag", "4c", 0.25, 0.25, 0], ["Ag", "8f", 0.1394, 0.2176, 0.5912], ["Ta", "4e", 0, 0.3478, 0.25], ["F", "8f", 0.0501, 0.4404, 0.9104], ["F", "8f", 0.0659, 0.1473, 0.1534], ["F", "8f", 0.1501, 0.1544, 0.384], ["F", "8f", 0.1532, 0.4434, 0.7778]], "relaxed_in": "r²SCAN", "starting_structure": "a guess, made by putting other elements into another crystal's structure, and relaxing or resizing it with learned potentials"}, "values": {"electron_mass_mₑ": 0.6, "electron_masses_by_direction_mₑ": {"at 4° from [101]": 0.55, "at 5° from [10−1]": 0.6, "along b": 0.66}, "electron_density_of_states_mass_mₑ": 0.59, "effective_density_of_conduction_states_at_300_K_per_cm3": 1.1e+19, "conduction_bottom_at": "Γ", "distance_to_the_next_conduction_band_eV": 0.79, "hole_mass_mₑ": 11, "hole_masses_by_direction_mₑ": {"at 3° from c": 9.0, "at 3° from the normal to the bc plane": 9.1, "along b": 16}, "hole_density_of_states_mass_mₑ": 10, "effective_density_of_valence_states_at_300_K_per_cm3": 8.4e+20, "valence_top_at": "Γ", "distance_to_the_next_valence_band_eV": 0.0}, "ground_state": {"method": "r²SCAN", "program": "dft", "energy_above_hull_meV_per_atom": 0, "magnetic_order": "none"}, "run_times": {"this_property": ["r²SCAN single point with band energies, 5 runs (24 atoms, 30 k-points): from 11 s (bands at 57 k-points) to 39 s (bands at 320 k-points) on 16 vCPUs (AMD EPYC), summing to 1.9 min.", "BoltzTraP2, band interpolation and Boltzmann transport (24 atoms, 13 bands, 330 irreducible k-points): 8 s on 4 vCPUs (AMD EPYC).", "Together these used 31 vCPU-minutes."]}}